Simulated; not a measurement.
{"formula": "Ta7Te12", "space_group": "C2/m", "property": "magnetic ground state among collinear orders", "method": {"name": "r²SCAN+rVV10", "program": "dft", "known_error": "On metals with no moment on V to Ni or in an f shell in our tests, it told rightly whether a magnet has a net moment or is an antiferromagnet in 4 of 7, gave moments to 7 of 18 that have no magnetic order, and made weak magnets' moments several times too large. Its competing phases and elements may have used any of our builds. Put on one zero, their energies agreed within 0.13 meV per atom in nine of ten, but about one magnetic run in fifty ended in another state."}, "notes": ["The moments are spins alone, and a site's is that within a sphere whose radius is about 0.4 of its atom's shortest bond.", "A label such as Ta1 counts that element's sites, in the structure's order.", "The values with spin–orbit coupling rest on a further run, with no atom moved and the spins started along c. All the others leave it out.", "The polarisation is averaged over about 0.1 eV.", "The magnetic orders were compared without spin–orbit coupling, which is strong on Ta, and can change which is lowest.", "r²SCAN+rVV10 can give a metal moments that are too large, or that the real one lacks, and can choose the wrong order."], "caution": "Some of these results are doubtful; see the notes after them.", "structure": {"cell": {"a": 6.393, "b": 11.073, "c": 14.142, "beta": 98.66}, "sites": [["Ta", "2a", 0, 0, 0], ["Ta", "4i", 0.0826, 0, 0.2481], ["Ta", "8j", 0.0835, 0.3333, 0.2503], ["Te", "4i", 0.2052, 0, 0.6213], ["Te", "4i", 0.3003, 0, 0.8795], ["Te", "8j", 0.2105, 0.1702, 0.1205], ["Te", "8j", 0.208, 0.3343, 0.6213]], "relaxed_in": "r²SCAN+rVV10", "starting_structure": "a guess, made by putting other elements into another crystal's structure, and relaxing or resizing it with learned potentials"}, "values": {"magnetic_order": "ferromagnetic", "kind_of_order_is_decided_in_this_method": false, "net_moment_μB_per_formula_unit": 0.48, "magnetisation_T": 0.011, "site_moments_μB": {"Ta1": 0.79, "Ta2": -0.05, "Ta3": -0.07}, "spin_polarisation_at_fermi_level_percent": 24, "with_spin_orbit": {"sizes_of_spin_moments_μB": {"Ta": {"from": 0.03, "to": 0.78}}, "net_spin_moment_μB_per_formula_unit": 0.83}, "without_it_on_the_same_k_points": {"sizes_of_spin_moments_μB": {"Ta": {"from": 0.04, "to": 0.79}}, "net_spin_moment_μB_per_formula_unit": 0.7}, "list_of_orders": [{"order": "parallel spins", "energy_meV_per_magnetic_atom": 0}, {"order": "spins opposed in none of the Ta1–Ta1 pairs at 6.39 Å and all at 14.14 Å", "energy_meV_per_magnetic_atom": 0.6}, {"order": "spins opposed in 1/3 of the Ta1–Ta1 pairs at 6.39 Å and none at 14.14 Å", "energy_meV_per_magnetic_atom": 9.5}, {"order": "spins opposed in 2/3 of the Ta1–Ta1 pairs at 6.39 Å and none at 14.14 Å", "energy_meV_per_magnetic_atom": 30}]}, "ground_state": {"method": "r²SCAN+rVV10", "program": "dft", "energy_above_hull_meV_per_atom": 66}, "notes_on_the_results": {"notes": ["By their coarse meshes of k-points, the list's energies can be several meV off.", "The magnetic order is undecided, since the lowest states are too close to rank with confidence. One of them has opposed spins and no net moment, and the values are for another.", "No state is clearly lower than this one, of those found from eight collinear starts. The list's distances and energies, per magnetic atom, are from rougher runs with fewer k-points, on the structure relaxed from parallel spins. With the two compared states relaxed and with the full k-points, the best other state lies 0.3 meV per magnetic atom lower. That is so slight that parallel spins are shown by convention. The list leaves out further states, from +33 up. The atoms that count as magnetic here are 1/7 of the Ta."]}}